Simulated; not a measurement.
{"formula": "BaHg2F8", "space_group": "C2", "property": "effective masses", "method": {"name": "r²SCAN without spin–orbit coupling or phonons, as the bare bands' conductivity masses, averaged over each edge's carriers at 300 K", "program": "The DFT code and BoltzTraP2 26.3.1"}, "notes": ["A carrier's mass is the harmonic mean over directions.", "The distance to the next band is the least at one k-point, among the states within 0.1 eV of the edge.", "Spin–orbit coupling on its heavy atoms can change the masses markedly.", "The moments are held in their order, which a real crystal may have lost at 300 K. Another order, even of nearly the same energy, can halve or double a heavy mass.", "Values are capped at 50 mₑ. A heavier mass is only rough, and the interpolation's noise can make it far too light.", "The remaining notes are on the crystal's structure and ground state.", "r²SCAN can choose the wrong magnetic order, or give one to a crystal that really has none."], "caution": "Some of these results are doubtful; see the notes after them.", "values": {"electron_mass_mₑ": 34, "electron_masses_by_direction_mₑ": {"along b": 13, "along c": "over 50", "normal to the bc plane": "over 50"}, "electron_density_of_states_mass_mₑ": 23, "effective_density_of_conduction_states_at_300_K_per_cm3": 2.7e+21, "distance_to_the_next_conduction_band_of_its_spin_eV": 0.0, "hole_mass_mₑ": 29, "hole_masses_by_direction_mₑ": {"along b": 13, "along c": 44, "normal to the bc plane": "over 50"}, "hole_density_of_states_mass_mₑ": 15, "effective_density_of_valence_states_at_300_K_per_cm3": 1.5e+21, "distance_to_the_next_valence_band_of_its_spin_eV": 0.0}, "structure": {"cell": {"a": 13.114, "b": 5.331, "c": 4.956, "beta": 103.15}, "sites": [["Ba", "2a", 0, 0, 0], ["Hg", "4c", 0.192, 0.5732, 0.6974], ["F", "4c", 0.0571, 0.4225, 0.7763], ["F", "4c", 0.1026, 0.89, 0.5872], ["F", "4c", 0.1714, 0.2707, 0.2983], ["F", "4c", 0.204, 0.7821, 0.1589]], "relaxed_in": "r²SCAN", "starting_structure": "a guess, made by putting other elements into another crystal's structure, and relaxing or resizing it with learned potentials"}, "ground_state": {"method": "r²SCAN", "program": "dft", "energy_above_hull_meV_per_atom": 0, "magnetic_order": "antiferromagnetic"}, "notes_on_the_results": {"notes": ["Electrons: 12.7 mₑ along b, 100 along c and 840 normal to the bc plane, with a harmonic mean of 33.5. Their density-of-states mass, with all bands and valleys, is 22.7 mₑ. At the edge's own wavevector, the next band of its spin lies 0.01 eV higher. Among the states within 0.1 eV of the edge, that vertical distance falls to zero.", "Holes: 12.9 mₑ along b, 43.7 along c and 320 normal to the bc plane, with a harmonic mean of 28.9. Their density-of-states mass, with all bands and valleys, is 15.0 mₑ. At the edge's own wavevector, the next band of its spin lies 0.02 eV lower. Among the states within 0.1 eV of the edge, that vertical distance falls to zero.", "The gap of these bands, 0.95 eV, is well under HSE06's, 2.24, so their edges may be other states than the real ones, or have other shapes.", "The magnetic cell is twice as large as the crystal's primitive cell. That folds the bands, so the next band can be the same one, brought from another wavevector.", "The remaining notes are on the crystal's structure and ground state.", "Learned potentials relaxed some other structures of this formula and put them higher, and DFT didn't calculate them, so one may still be lower.", "At its size, the gap in r²SCAN is typically 20 to 40% too narrow, by our tests, and can be under half the real one."], "on_the_method": {"known_error": "We have no test on magnets or on bands as narrow as its electrons' and holes', whose masses depend strongly on the functional, and whose real carriers often hop as small polarons."}}, "run_times": {"this_property": ["r²SCAN single point with band energies, 5 runs (22 atoms, 112 k-points, spin-polarised): from 35 s (bands at 53 k-points) to 3.2 min (bands at 320 k-points) on 16 vCPUs (Intel Xeon), summing to 8.2 min.", "BoltzTraP2, band interpolation and Boltzmann transport (22 atoms, 8 bands, 125 irreducible k-points): 5 s on 4 vCPUs (AMD EPYC).", "Together these used 2.2 vCPU-hours."]}}